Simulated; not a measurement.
{"material": "amorphous Si₄₉La₄₆Y₅ oxynitride with 27% N", "family": "silicate, aluminate and oxynitride glasses", "design": {"Al": 0, "Mg": 0, "Sr": 0, "La": 46, "Y": 5, "Sc": 0, "Ta": 0, "Ti": 0, "nitrogen": 27}, "nominal_atomic_percent": {"Si": 19.31, "La": 18.13, "Y": 1.97, "O": 44.23, "N": 16.36}, "method": "One small cell of this glass, which a learned potential quenched from the melt. r²SCAN in the DFT code relaxed the atoms without spin, in a cell whose volume the potential had set, and HSE06 was run on the result. A gap lies between a cell's highest filled and lowest empty levels at Γ, so tail and defect states count. The formation energy is from the elements' crystals and O₂ and N₂ molecules, with no correction. The quench is many orders of magnitude faster than any real melt's, and the glass has no hydrogen or pores, so a deposited film may be denser or lighter. This composition may crystallise, unmix or lose nitrogen when it is really melted.", "check_against_measurements": "None of these values has been checked against measurements.", "atoms_in_the_cell": {"La": 15, "N": 13, "O": 36, "Si": 15, "Y": 2}, "shows_crystalline_order": false, "formation_energy_ev_per_atom": -2.828, "r2scan_gap_ev": 2.634, "hse06_gap_ev": 3.487, "relaxation": {"converged": true, "steps": 7, "energy_change_ev": -0.175, "largest_force_left_ev_per_angstrom": 0.054}, "structure_from_the_learned_potential": {"cubic_cell_side_angstrom": 10.561, "positions_angstrom": {"La": [[5.875, 3.232, 3.738], [5.111, 1.243, 10.238], [9.409, 2.526, 9.357], [1.675, 4.739, 7.587], [2.869, 7.431, 1.545], [6.014, 4.24, 7.382], [9.345, 8.526, 2.088], [0.87, 8.989, 9.418], [5.063, 8.729, 7.693], [8.283, 10.285, 5.495], [8.291, 6.574, 9.281], [0.729, 4.928, 3.618], [1.331, 1.917, 5.215], [5.404, 9.406, 3.686], [1.989, 8.748, 5.329]], "N": [[4.307, 0.974, 7.961], [7.004, 5.058, 2.313], [3.286, 9.241, 2.982], [1.772, 5.235, 1.149], [6.87, 7.464, 0.899], [10.373, 7.138, 0.055], [0.356, 2.019, 0.608], [6.537, 10.411, 1.469], [3.865, 4.266, 2.855], [8.265, 2.505, 1.623], [4.611, 5.609, 0.543], [3.279, 2.937, 0.306], [9.263, 0.298, 2.381]], "O": [[5.782, 5.235, 5.372], [1.133, 9.306, 1.388], [7.522, 9.419, 7.683], [7.809, 4.416, 10.26], [0.655, 6.846, 6.961], [0.121, 2.622, 3.27], [7.645, 8.421, 3.975], [3.926, 4.867, 8.476], [0.052, 4.693, 9.475], [2.491, 1.009, 1.905], [2.468, 4.389, 5.471], [6.914, 1.069, 3.686], [1.689, 2.098, 7.667], [2.025, 6.859, 3.746], [10.063, 8.813, 5.881], [8.085, 3.955, 4.833], [5.729, 10.339, 5.936], [9.376, 1.718, 5.91], [10.518, 3.981, 5.955], [2.38, 0.661, 9.844], [2.139, 9.942, 7.597], [9.797, 6.567, 4.531], [5.82, 6.543, 8.702], [7.365, 1.096, 9.234], [9.751, 0.037, 8.756], [5.119, 6.956, 2.892], [3.288, 7.343, 9.381], [4.085, 7.817, 5.775], [5.52, 2.453, 5.995], [8.105, 9.202, 10.176], [5.371, 9.398, 9.972], [3.449, 0.864, 5.313], [9.667, 4.892, 1.477], [1.064, 10.418, 3.893], [8.311, 3.604, 7.457], [8.463, 6.7, 6.755]], "Si": [[5.917, 6.229, 1.618], [3.334, 4.369, 1.246], [8.11, 4.226, 1.305], [4.735, 1.053, 6.294], [8.16, 10.267, 8.893], [2.031, 1.815, 0.542], [9.965, 1.856, 2.015], [9.026, 3.324, 5.994], [6.607, 9.057, 0.422], [9.875, 7.198, 6.081], [0.291, 5.505, 0.345], [1.974, 10.173, 2.551], [7.677, 0.888, 2.228], [4.38, 6.11, 9.454], [2.615, 0.857, 8.179]], "Y": [[7.549, 6.195, 4.477], [3.845, 5.84, 4.547]]}}, "structure_relaxed_by_dft": {"cubic_cell_side_angstrom": 10.561, "positions_angstrom": {"La": [[5.847, 3.221, 3.738], [5.122, 1.204, 10.283], [9.395, 2.524, 9.341], [1.661, 4.75, 7.592], [2.854, 7.413, 1.572], [5.977, 4.214, 7.396], [9.365, 8.486, 2.202], [0.89, 9.074, 9.525], [5.02, 8.746, 7.711], [8.271, 10.298, 5.536], [8.295, 6.569, 9.274], [0.756, 4.905, 3.601], [1.333, 1.941, 5.218], [5.404, 9.375, 3.715], [2.028, 8.777, 5.284]], "N": [[4.322, 0.983, 7.976], [6.961, 5.035, 2.306], [3.272, 9.231, 3.004], [1.743, 5.22, 1.142], [6.855, 7.449, 0.906], [10.365, 7.143, 0.061], [0.365, 1.971, 0.596], [6.53, 10.415, 1.481], [3.795, 4.277, 2.876], [8.265, 2.49, 1.636], [4.576, 5.632, 0.551], [3.288, 2.967, 0.274], [9.256, 0.272, 2.394]], "O": [[5.769, 5.214, 5.394], [1.147, 9.351, 1.388], [7.535, 9.344, 7.73], [7.751, 4.383, 10.261], [0.727, 6.82, 6.737], [0.119, 2.601, 3.246], [7.646, 8.408, 3.981], [3.919, 4.913, 8.462], [10.539, 4.71, 9.476], [2.572, 1.025, 1.88], [2.465, 4.351, 5.493], [6.909, 1.054, 3.708], [1.687, 2.089, 7.679], [2.011, 6.862, 3.759], [10.062, 8.813, 5.727], [8.08, 3.954, 4.825], [5.771, 10.356, 5.975], [9.343, 1.742, 5.952], [10.505, 3.994, 5.948], [2.419, 0.672, 9.857], [2.164, 9.936, 7.639], [9.763, 6.582, 4.394], [5.835, 6.552, 8.708], [7.378, 1.063, 9.236], [9.74, 0.009, 8.746], [5.115, 6.943, 2.914], [3.321, 7.381, 9.359], [4.151, 7.884, 5.719], [5.521, 2.445, 5.988], [8.122, 9.194, 10.22], [5.392, 9.396, 9.984], [3.459, 0.839, 5.354], [9.631, 4.889, 1.472], [1.092, 10.487, 3.864], [8.301, 3.666, 7.464], [8.527, 6.703, 6.676]], "Si": [[5.891, 6.223, 1.625], [3.315, 4.375, 1.252], [8.087, 4.218, 1.307], [4.756, 1.049, 6.311], [8.165, 10.227, 8.92], [2.052, 1.838, 0.538], [9.965, 1.826, 2.003], [9.011, 3.351, 6.003], [6.62, 9.052, 0.445], [9.907, 7.2, 5.952], [0.264, 5.499, 0.347], [2.012, 10.209, 2.541], [7.673, 0.868, 2.259], [4.389, 6.135, 9.451], [2.628, 0.864, 8.19]], "Y": [[7.535, 6.182, 4.476], [3.829, 5.856, 4.576]]}}, "run_times": ["a learned potential's quench at 7 K/ps in LAMMPS, 4 melts to a run, 4 runs (401 atoms): 3,003 to 3,776 s each on 4 vCPUs (AMD EPYC).", "a learned potential's quench of 6 small cells in LAMMPS (81 atoms): 211 s on 4 vCPUs (AMD EPYC).", "r²SCAN relaxation, 6 runs (79 to 81 atoms): 29 to 181 s each on 16 vCPUs (AMD EPYC, Intel Xeon).", "r²SCAN single point, 6 runs (79 to 81 atoms): 7 to 12 s each on 16 vCPUs (AMD EPYC).", "HSE06 single point, 6 runs (79 to 81 atoms): 15 to 36 s each on 16 vCPUs (AMD EPYC)."]}